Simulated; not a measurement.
{"property": "nucleation of a metal on a surface: a small cluster, flat against heaped", "metal": "W", "atoms": 4, "substrate": "bare C54-TiSi₂(001)", "series": ["W clusters on bare C54-TiSi₂(001), by the number of atoms", "Clusters of 4 atoms on bare C54-TiSi₂(001), by the metal", "Clusters of 4 W atoms, by the substrate"], "slab": "The slab was cut from the bulk crystal, with 4 atomic layers. The lowest 2 are held at the bulk's places. Its cell has 96 atoms. This four-layer slab takes a slight (2×1) distortion, which is calculated and not a measured one. This clean face is only metastable. ", "method": "Plane-wave PAW DFT, with a dipole correction, a 3×3 k-mesh and 0.15 eV of Gaussian smearing, from which the energies are extrapolated to none. r²SCAN+rVV10 (cutoff 450 eV) chose the structures. RPBE (420 eV) and PBEsol (420 eV) relaxed those again wherever they give a value, with no wider search. All are on r²SCAN+rVV10's lattice. In the DFT code each final energy had a search for lower electronic states with collinear spins, which doesn't try every magnetic order. There is no spin–orbit, zero-point or thermal term, and no vibrations were calculated. The free atom is in each method's lowest state, which needn't be the real atom's.", "search": "The learned potentials PET-MAD-S v1.6.0 and PET-OMat-S v1.0.0 (with D3) and a third one relaxed 482 random, grown and altered starts, and any that split or came within 4.3 Å of its periodic image was dropped. r²SCAN+rVV10 at 450 eV on a 2×2 k-mesh shifted off Γ began to relax 16 of their low structures, and went on with 5, of which 3 had the full settings. A potential also chose some of the relaxations' steps, but every structure here ends on DFT's own forces (at most 0.06 eV/Å, or 0.08 in the other relaxed methods).", "definitions": "A cluster is heaped if an atom sits on top of others, or stands over 1.2 Å above one and clearly further from the slab, so an upright one counts. Any other is called flat, and can be tilted, puckered or even three-dimensional. Either may be a saddle. One under which a bond of the slab has parted counts apart, as reacted. Reactions, alloying and defects weren't searched for. But for their difference, the energies are of the lower of flat and heaped, and a positive binding is a gain.", "known_errors": "This method missed our own marks against measurements. In r²SCAN+rVV10, dimers' binding on metals had a median error of 47% (0.09 eV; always guessing the measured median gives 34%), too strong in 6 of 14, with the right sign in 10 of 11 changes over 0.1 eV. Lone atoms' binding, nearly all on metals, had a median error of 26% (0.53 eV; always guessing the measured median gives 15%), too strong in 21 of 26, with the right sign in 48 of 62 changes over 0.1 eV. Whether the flat cluster of six is the lower gave the observed wetting in 50 of 59 pairs, and wrongly said 'wets' in 9 and 'does not wet' in 0, while guessing that metals alone are wetted gets 50. No nitride, silica or passivated face was among these. A search of twice the effort from another seed, on 25 random pairs of this sort, ended over 0.1 eV lower for 8 of 129 structures and as much higher for 1 (by at most 1.2 eV, or 11% of that one's binding against free atoms). It found 6 forms that the first hadn't, and missed 3. With a denser mesh (and a metal one layer thicker) or a wider sheet, the binding per atom of 12 clusters of four against free atoms moved by at most 0.09 eV (2%). Heaped less flat moved by at most 0.11 eV (10% of its mean size), but for one case whose new search missed the lowest heap, by 2.0 eV.", "doubts": ["Some of these results are doubtful; see the notes after them."], "energies_eV": {"binding per atom, against lone adatoms": {"r²SCAN+rVV10": 1.38, "RPBE": 1.28, "PBEsol": 1.37}, "binding of the last atom, against a lone adatom": {"r²SCAN+rVV10": 2.31, "RPBE": 2.08, "PBEsol": 2.25}, "energy per atom over the bulk metal": {"r²SCAN+rVV10": 1.89, "RPBE": 1.62, "PBEsol": 1.76}, "binding per atom, against free atoms": {"r²SCAN+rVV10": 6.46, "RPBE": 6.03, "PBEsol": 7.39}, "binding against two clusters, of 2 and 2 atoms": {"r²SCAN+rVV10": 2.83, "RPBE": 2.58, "PBEsol": 2.71}}, "agreement_on_the_sign": {"binding per atom, against lone adatoms": "all 3 methods agree"}, "forms_not_found": {"heaped": "Of the heaped structures that r²SCAN+rVV10 followed, 3 reacted with the surface."}, "reacted_over_the_lowest_intact_in_r²SCAN+rVV10_eV": -3.6, "structures_in_r²SCAN+rVV10": {"surface_cell_ang": [[12.55, 0.0], [-1.76, 12.49]], "flat": {"shape": "planar", "raised_atoms": 0, "distances_between_neighbours_ang": [2.45, 2.45, 2.56, 2.56, 3.1], "each_atom's_nearest_in_the_slab_ang": ["Si 2.44, Si 2.54, Ti 2.55", "Si 2.44, Si 2.54, Ti 2.55", "Si 2.42, Si 2.66, Ti 2.68", "Si 2.42, Si 2.66, Ti 2.68"], "heights_over_the_clean_slab's_highest_atom_but_H_ang": [1.8, 1.8, 1.89, 1.89], "largest_move_of_a_slab_atom_but_H_ang": 0.29, "bader_charge_e": -0.66, "atoms'_Hirshfeld_moments_muB": [0.0, 0.0, 0.0, 0.0], "moment_of_the_cell_muB": 0.0, "work_function_eV": 3.99, "binding_within_the_cluster_lifted_off_and_frozen_eV": 11.68, "binding_of_that_frozen_cluster_to_the_slab_eV": 14.17, "distance_to_its_periodic_image_ang": 9.2, "atoms_from_its_middle_ang": ["W -1.76 0.87 -0.04", "W 1.76 -0.87 -0.04", "W 0.63 1.42 0.04", "W -0.63 -1.42 0.04"], "nearest_slab_atoms_ang": ["Si 0.49 -1.26 -2.10", "Si -0.49 1.26 -2.10", "Si -3.28 2.01 -1.73", "Si 3.28 -2.01 -1.73", "Ti 2.22 0.71 -1.98", "Ti -2.22 -0.71 -1.98", "Si 1.43 3.28 -1.67", "Si -1.43 -3.28 -1.67"]}, "reacted": {"shape": "three-dimensional", "distances_between_neighbours_ang": [2.47, 2.49, 2.58, 2.62, 2.64, 3.17], "each_atom's_nearest_in_the_slab_ang": ["Si 2.45, Si 2.45, Si 2.56, Si 2.60, Si 2.76", "Si 2.65, Ti 2.82", "Si 2.49, Si 2.50, Si 2.51, Si 2.69, Ti 2.75, Ti 2.85", "Si 2.51, Si 2.53, Ti 2.62"], "heights_over_the_clean_slab's_highest_atom_but_H_ang": [-0.2, 1.5, -0.11, 1.07], "slab_bonds_parted": {"Si–Si": 11, "Si–Ti": 9, "Ti–Ti": 1}, "largest_move_of_a_slab_atom_but_H_ang": 2.24, "bader_charge_e": -0.23, "atoms'_Hirshfeld_moments_muB": [0.0, 0.2, 0.0, 0.4], "moment_of_the_cell_muB": 0.5, "work_function_eV": 4.29, "distance_to_its_periodic_image_ang": 9.5, "atoms_from_its_middle_ang": ["W -0.33 1.55 -0.77", "W 1.06 0.38 0.93", "W 0.67 -1.46 -0.67", "W -1.40 -0.47 0.51"], "nearest_slab_atoms_ang": ["Si 1.00 1.60 -2.82", "Si 0.26 3.71 0.23", "Si 2.47 -2.93 0.20", "Si 1.85 -0.81 -2.79", "Si -1.55 -2.62 -0.82", "Si -2.85 1.14 -0.76", "Si -1.81 2.24 -2.79", "Ti -3.62 -1.21 -0.67", "Si 2.39 2.02 -0.67", "Si -0.04 -2.99 -2.76", "Ti 3.25 -0.52 -0.60", "Ti -1.00 -0.38 -2.71", "Ti -2.32 3.60 -0.60", "Ti 0.36 -4.35 -0.58", "Ti -0.02 4.23 -2.67"]}}, "lone_adatom": {"binding_against_the_free_atom_eV": {"r²SCAN+rVV10": 5.09, "RPBE": 4.75, "PBEsol": 6.02}, "in_r²SCAN+rVV10": {"each_atom's_nearest_in_the_slab_ang": ["Si 2.31, Si 2.31"], "heights_over_the_clean_slab's_highest_atom_but_H_ang": [1.65], "largest_move_of_a_slab_atom_but_H_ang": 0.22, "bader_charge_e": -0.9, "atoms'_Hirshfeld_moments_muB": [0.2], "moment_of_the_cell_muB": 0.2, "work_function_eV": 3.62}}, "free_atom's_unpaired_electrons": {"r²SCAN+rVV10": 6.0, "RPBE": 6.0, "PBEsol": 6.0}, "bulk_metal_cohesive_energy_eV": {"r²SCAN+rVV10": 8.35, "RPBE": 7.65, "PBEsol": 9.14}, "clean_slab_in_r²SCAN+rVV10": {"work_function_eV": 3.84}, "other_runs": "Those of the lone adatom, the clean slab and the other references are in this pair's record of two atoms, and each smaller cluster's in its own.", "notes_on_the_results": {"doubts": ["With 1, 2, 3 and 4 W a reacted structure lies lower in r²SCAN+rVV10, so the intact ones that the energies use are only metastable."]}, "run_times": ["relaxations with a learned potential, and not DFT, 5 runs (100 atoms): 1 to 20 s each on one shared H100.", "search for a cluster's structures on the learned potential PET-MAD-S v1.6.0 (100 atoms): 690 s on 8 vCPUs (Intel Xeon).", "search for a cluster's structures on the learned potential PET-OMat-S v1.0.0 (100 atoms): 407 s on 8 vCPUs (AMD EPYC).", "r²SCAN+rVV10 points of a first look at a cluster, in the DFT code, 7 runs (100 atoms): 196 to 454 s each on 16 vCPUs (AMD EPYC, AMD EPYC 9755, Intel Xeon).", "r²SCAN+rVV10 points of a first look at a cluster (first steps chosen on PET-MAD-S v1.6.0, corrected to them), in the DFT code, 4 runs (100 atoms): 138 to 479 s each on 16 vCPUs (AMD EPYC, AMD EPYC 9755, Intel Xeon).", "r²SCAN+rVV10 points of a first look at a cluster (first steps chosen on PET-OMat-S v1.0.0, corrected to them), in the DFT code, 5 runs (100 atoms): 230 to 346 s each on 16 vCPUs (AMD EPYC, AMD EPYC 9755, Intel Xeon).", "r²SCAN+rVV10 points that relax a cluster (first steps chosen on PET-MAD-S v1.6.0, corrected to them), in the DFT code (100 atoms): 148 s on 8 vCPUs (AMD EPYC).", "r²SCAN+rVV10 points that relax a cluster (first steps chosen on PET-OMat-S v1.0.0, corrected to them), in the DFT code (100 atoms): 401 s on 8 vCPUs (Intel Xeon).", "r²SCAN+rVV10 points that relax a cluster, in the DFT code, 2 runs (100 atoms): 179 to 514 s each on 16 vCPUs (AMD EPYC).", "r²SCAN+rVV10 points that relax a cluster, with the search for lower states (first steps chosen on PET-MAD-S v1.6.0, corrected to them), in the DFT code (100 atoms): 449 s on 32 vCPUs (AMD EPYC).", "r²SCAN+rVV10 points that relax a cluster, with the search for lower states, in the DFT code, 4 runs (100 atoms): 595 to 1,807 s each on 32 vCPUs (AMD EPYC).", "RPBE points that relax a cluster, with the search for lower states (first steps chosen on PET-MAD-S v1.6.0, corrected to them), in the DFT code (100 atoms): 463 s on 32 vCPUs (Intel Xeon).", "PBEsol points that relax a cluster, with the search for lower states (first steps chosen on PET-MAD-S v1.6.0, corrected to them), in the DFT code (100 atoms): 157 s on 32 vCPUs (AMD EPYC).", "r²SCAN+rVV10 single points of a cluster lifted off its slab, with the search for lower states, in the DFT code (4 atoms): 215 s on 8 vCPUs (AMD EPYC 9755)."]}